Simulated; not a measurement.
{"formula": "TiTaInC", "space_group": "P-3m1", "property": "Bader charges", "method": {"name": "r²SCAN, with Bader's analysis of the density", "program": "our DFT code", "known_error": "In our tests on over 100 crystals, our DFT code's and VASP's mean charges of an element differed by 0.01 e in the median, and by about 0.3 e at most, in perchlorates, where our DFT code's match a calculation with all the electrons."}, "notes": ["Sites are numbered by element in the order of the structure's list, and are given only where an element's atoms differ by 0.05 e or more.", "A Bader charge is not an oxidation state: in a salt it's usually smaller, and in an alloy it also counts how the atoms share the space.", "Our own script averages the atoms' charges, and gives any maximum of the density on a bond between two like atoms of a non-metal or metalloid to those atoms.", "Electrons between the atoms, as in an electride, count as an atom's unless the density has a maximum there.", "The values leave out spin–orbit coupling."], "values": {"mean_charges_e": {"Ti": 1.48, "Ta": 1.24, "In": -0.63, "C": -2.08}, "charges_of_unlike_sites_e": {"C1": -2.13, "C2": -2.04}, "mean_basin_volumes_Å3": {"Ti": 10.1, "Ta": 14.7, "In": 23.7, "C": 12.5}}, "structure": {"cell": {"a": 3.139, "c": 14.304}, "sites": [["Ti", "2d", "1/3", "2/3", 0.0776], ["Ta", "2d", "1/3", "2/3", 0.4155], ["In", "2d", "1/3", "2/3", 0.7551], ["C", "1a", 0, 0, 0], ["C", "1b", 0, 0, 0.5]], "relaxed_in": "r²SCAN", "starting_structure": "a guess, made by putting other elements into a structure that a learned potential had relaxed, and scaling its cell"}, "ground_state": {"method": "r²SCAN", "program": "our DFT code", "energy_above_hull_meV_per_atom": 24, "magnetic_order": "none"}, "run_times": {"this_property": ["Our DFT code, r²SCAN single point with Bader charges (8 atoms, 972 k-points): 34 s on 4 vCPUs (Intel Xeon)."]}}